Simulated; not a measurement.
{"formula": "SrLaIn2", "space_group": "P2_1/m", "property": "orbital make-up of the electronic states", "method": {"name": "r²SCAN, with Löwdin's projections of the states", "program": "our DFT code", "known_error": "In our tests on 61 crystals, our DFT code and VASP agreed within 0.05 eV on a centre and 1 point on a share nine times in ten, but another choice of orbitals often changes a share by 10 to 60% of itself, and typically moves a centre by 0.1 eV, or by 0.3 for an early metal's d and 0.7 for a metal's p."}, "notes": ["Our DFT code projects the states on free atoms' orbitals, made orthogonal by Löwdin's method, and our own script averages over energy, so counts and shares are approximate.", "A shell's centre is the mean energy of the middle 80% of its filled states, over all its element's atoms, and its marks are the means around their 10% and 90% points. Its count includes its share of the bonds, so a formally empty shell has one too.", "Energies are from the Fermi level, and states are counted down to −12 eV, or −17 for La 5d, In 5s and In 5p. A shell may have gaps between its marks, so its centre is a mean and needn't be a level. Weight in a distant band can pull a mark far out, and the centre too.", "Densities of states are of both spins, and are converged to about 5%, except beside narrow peaks and in dips. Those at the Fermi level are averaged over about 0.1 eV, so beside a steep edge they take in its tail.", "The rest of the states lies in shells that aren't named, such as most elements' outer s, or in no orbital, as between the atoms. Most metals' empty p shells aren't projected on, so their neighbours' counts and shares take in part of that weight.", "The empty d shell of Sr is projected on for the shares, and not for the counts.", "The d shells of Sr and La are wide enough to take in part of the neighbours' states, so their weight in the filled states and at the Fermi level can be too high.", "The f shell of La is empty in the free atom, so its count is mixed in from other states, and its weight in the filled states and at the Fermi level depends much on the projection.", "These states are calculated without spin–orbit coupling, which would split In 5p."], "caution": "The crystal's structure or ground state is in some doubt; see the notes after the results.", "values": {"filled_shells": {"La 5d": {"electrons_per_atom": 2.0, "centre_eV": -1.42, "lower_mark_eV": -5.0, "upper_mark_eV": -0.2}, "La 4f": {"electrons_per_atom": 0.1, "centre_eV": -0.82, "lower_mark_eV": -3.2, "upper_mark_eV": -0.2}, "In 5s": {"electrons_per_atom": 1.3, "centre_eV": -5.19, "lower_mark_eV": -6.7, "upper_mark_eV": -2.8}, "In 5p": {"electrons_per_atom": 2.5, "centre_eV": -1.29, "lower_mark_eV": -4.3, "upper_mark_eV": -0.3}}, "states_at_the_fermi_level_per_eV_per_atom": 0.49, "mean_states_per_eV_per_atom_in_ranges_from_the_fermi_level": {"−1.5 to 0 eV": 0.89, "−0.3 to 0 eV": 0.82, "0 to 0.3 eV": 0.44, "0 to 1.5 eV": 0.75}, "shares_at_the_fermi_level_percent": {"In 5p": 47, "La 5d": 29, "Sr 4d": 15, "La 4f": 3, "In 5s": 1, "the rest": 5}, "states_at_the_fermi_level_per_eV_per_atom_of_its_element": {"Sr 4d": 0.3, "La 5d": 0.56, "La 4f": 0.062, "In 5s": 0.012, "In 5p": 0.46}}, "structure": {"cell": {"a": 6.626, "b": 4.746, "c": 9.447, "beta": 110.75}, "sites": [["Sr", "2e", 0.2216, 0.25, 0.4326], ["La", "2e", 0.2187, 0.25, 0.9268], ["In", "2e", 0.6548, 0.25, 0.8046], ["In", "2e", 0.6404, 0.25, 0.2664]], "relaxed_in": "r²SCAN", "starting_structure": "a guess, made by putting other elements into another crystal's structure, and relaxing or resizing it with learned potentials"}, "ground_state": {"method": "r²SCAN", "program": "our DFT code", "energy_above_hull_meV_per_atom": 7, "magnetic_order": "none"}, "notes_on_the_results": {"notes": ["Within 1.5 eV of the Fermi level the density of states, per eV and atom and averaged over about 0.1 eV, is highest (1.32) at −0.50 eV. It stays above half of that from −1.33 to −0.08 eV. Within 1.5 eV of the Fermi level it is lowest (0.41) at +0.10 eV.", "The remaining notes are on the crystal's structure and ground state.", "Learned potentials relaxed some other structures of this formula and put them higher, and DFT didn't calculate them, so one may still be lower."]}, "run_times": {"this_property": ["Our DFT code, r²SCAN single point with density of states, 2 runs (8 atoms, 192 k-points, 1,232-point k-mesh for the density of states): 39 to 45 s each on 16 vCPUs (AMD EPYC).", "Of these, the runs added for the analysis of the shells (methods run: r²SCAN) used 10 vCPU-minutes.", "Of these, the runs added for the analysis of the Fermi level (methods run: r²SCAN) used 12 vCPU-minutes.", "A calculation may also rest on runs that weren't added for it."]}}